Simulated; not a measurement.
{"material": "I4₁/amd Mo₂N(001) on P-4m2 AlInAs₂(001) [zincblende (100)]", "family": "metals on semiconductors and insulators", "design": {"substrate": "AlInAs2", "film": "Mo2N", "fit": 1}, "method": "One abrupt interface between two stoichiometric slabs in vacuum, at 0 K, with the film strained to the substrate. Indices are on the axes of each space group's standard setting. Each crystal was relaxed beforehand in r²SCAN+rVV10 in VASP. The learned potential PET-MAD ranked its faces and endings, and with D3 chose the arrangement, and but for magnetic metals and some other magnets set the film's thinning and inner displacements and each slab's far face, which DFT holds as they are. r²SCAN+rVV10 in our DFT code (PAW, 480 eV, dipole correction) relaxed up to 6 Å on each side of the interface, and the same atoms of each slab alone, for up to three pairs of endings. The values are those of the pair with the highest work of separation less the cost of its two cuts, which is the potential's less what the bare slabs gain in DFT. Band edges are those of the unstrained bulk crystals in HSE06, plus any spin–orbit shift from r²SCAN in VASP, lined up by the atoms' potentials in each slab's middle, and followed to the interface along any field there.", "check_against_measurements": {"summary": "The barriers were compared with published measurements on 249 pairs, whatever face was measured and with a pair's two barriers related by its measured gap, and were 0.45 eV off for electrons and 0.53 for holes (root mean square), with the largest misses on wide gaps. Their differences between two substrates under one metal beat predicting none, though for electrons only narrowly without the gaps of over 5 eV, but those between two metals on one substrate didn't: they were 0.44 eV off against 0.38, though 70% of those measured at 0.2 eV or more had the right sign. The works were compared with those of 62 pairs, mostly from liquid drops on ceramics or glass and then raised by 28% (the median by which the solid metals' calculated surface energies exceed their liquids' measured surface tensions), and were 0.76 J/m² too high on average, most of all on nitrides, SiC and diamond, and their differences were worse than predicting none (1.04 against 0.54 J/m²). The dipole is unchecked. Where two metals' barriers were calculated to differ by 0.65 eV or more, the measured difference was typically a third of that, so a ranking of metals is the calculation's, and may not hold in real contacts. The 25 electron barriers that were calculated at 0.6 eV or less, with 1.5 eV or more for holes, were 0.5 eV too low on average. About a fifth of the library was added after this comparison: most of its magnets, ordered alloys and semimetals, every crystal of over 24 atoms, and those with Pr, Nd or a noble gas. Eleven electron barriers with those metals, seven of them Cr's, were then 0.77 eV off, or 0.43 without Cr on BN, which was 2.2 eV too low. Three more were stopped unfinished.", "properties": {"electron barrier": {"bar": "missed, with an error in a change of substrate of 0.63 eV, against a bar of 0.40 and 1.31 for predicting no change", "least_change_taken_as_resolved": "0.65 eV"}, "hole barrier": {"bar": "missed, with an error in a change of substrate of 0.80 eV, against a bar of 0.40 and 1.71 for predicting no change", "least_change_taken_as_resolved": "0.8 eV"}}, "failed": {"a barrier's change between two metals on one substrate": "an error of 0.44 eV, against a bar of 0.40 and 0.38 for predicting no change", "work of separation": "an error in a change of 1.04 J/m², against a bar of 0.45 and 0.54 for predicting no change"}}, "warnings": ["Under this face, AlInAs₂'s ordered cell has planes with unlike shares of In and Al, where a random alloy's are alike. So its bare levels and the values belong to this ordering and ending, and needn't be the alloy's.", "AlInAs₂ is a small ordered cell, which stands for a crystal whose mixed atoms are usually disordered. Its gap and band edges may differ from a random one's by a few tenths of an eV.", "Nothing tests how far the two crystals would react in time, or whether this interface could be grown. Other faces, endings or oxygen contents can give very different values."], "caution": "Some of these results are doubtful; see the notes after them.", "substrate": {"formula": "AlInAs2", "space_group": "P-4m2", "lattice_lengths_A": [4.14, 4.14, 5.898], "face": "(001)", "cells_in_the_ending": 2, "outer_planes_before_relaxing": "In, As₂ at 1.6 Å, Al₂ at 2.9 Å", "on_the_relaxed_bare_face": "each element's outermost atom lies at a depth of 0.0 Å for In, 0.3 Å for As and 1.7 Å for Al", "hse06_gap_eV": 1.4, "r2scan_rvv10_gap_without_spin_orbit_coupling_eV": 1.22, "spin_orbit_coupling_included": true, "bare_ionisation_energy_eV": 4.91, "bare_electron_affinity_eV": 3.51}, "film": {"formula": "Mo2N", "space_group": "I4_1/amd", "lattice_lengths_A": [4.255, 4.255, 7.913], "face": "(001)", "cells_in_the_ending": 1, "outer_planes_before_relaxing": "Mo₂N, Mo₂N at 2.1 Å", "on_the_relaxed_bare_face": "each element's outermost atom lies at a depth of 0.0 Å for N and 0.3 Å for Mo", "note": "The lattice lengths are the unstrained crystal's, and the bare levels the strained film's.", "bare_work_function_eV": 3.79}, "fit": "2 cells of Mo₂N(001) on 2 of AlInAs₂(001), with [1-10] along [110], in 34.3 Å² and 68 atoms; the film is strained by −2.7% and −2.7% in the plane and +5.4% along its normal", "values": {"electron_barrier_eV": 0.88, "hole_barrier_eV": 0.52, "work_of_separation_J_per_m2": 1.92, "shortest_distance_across_A": 2.7, "interface_dipole_eV": -0.6}, "standard_errors": {}, "definitions": {"electron_barrier_eV": "The substrate's conduction edge less the Fermi level.", "hole_barrier_eV": "The Fermi level less the substrate's valence edge.", "work_of_separation_J_per_m2": "The energy to part the interface into two relaxed slabs, with the film still strained.", "shortest_distance_across_A": "The shortest distance between an atom of the substrate and one of the film.", "interface_dipole_eV": "How far joining raises the film's levels against the substrate's, from where a common vacuum level puts them."}, "search": ["the learned potential PET-MAD, with D3's dispersion, relaxed 32 placings, and has a work of separation of 1.87 J/m² for this one", "AlInAs₂(001) is made neutral by a partly filled outer plane, and ends, before relaxing and in 2 cells of its face, in In, As₂ at 1.6 Å, Al₂ at 2.9 Å", "Mo₂N ends, before relaxing and in one cell of its face, in Mo₂N, Mo₂N at 2.1 Å", "AlInAs₂'s indices are on its ordered cell's axes, and its (001) is the (100) face of its parent zincblende"], "other_endings": [], "bonding": "shortest distance across 2.70 Å (Mo–As, the film's atom first); contacts within 1.17 times their covalent radii and 0.7 Å of both atoms' shortest: Mo–As 5.8 per nm² at 2.70 Å, Mo–In 11.7 per nm² at 2.93–2.97 Å", "structure": {"cell_A": [[4.14, 4.14, 0.0], [-4.14, 4.14, 0.0], [0.0, 0.0, 48.0]], "symbols": "In As As Al Al As As In In As As Al Al As As In In As As Al Al As As In In As As Al Al As As In Mo N Mo Mo N Mo Mo N Mo Mo N Mo Mo N Mo Mo N Mo Mo N Mo Mo N Mo Mo N Mo Mo N Mo Mo N Mo Mo N Mo", "substrate_atoms": 32, "positions_from_the_learned_potential_A": [[-0.0, 0.01, 7.13], [0.0, 5.82, 7.33], [-0.0, 2.47, 7.33], [-2.07, 6.21, 8.76], [2.07, 6.21, 8.76], [2.09, 4.14, 10.13], [-2.09, 4.14, 10.13], [0.0, 0.0, 11.73], [0.0, 4.14, 11.73], [0.0, 6.21, 13.33], [0.0, 2.07, 13.33], [2.07, 2.07, 14.68], [2.07, 6.21, 14.68], [2.07, 4.14, 16.03], [-2.07, 4.14, 16.03], [0.0, 0.0, 17.63], [0.0, 4.14, 17.63], [0.0, 6.21, 19.23], [0.0, 2.07, 19.23], [2.07, 2.07, 20.58], [2.07, 6.21, 20.58], [2.07, 4.14, 21.93], [-2.07, 4.14, 21.93], [0.0, 0.0, 23.53], [0.0, 4.14, 23.53], [-0.0, 6.16, 25.13], [-0.0, 2.12, 25.13], [2.07, 2.07, 26.51], [-2.07, 2.07, 26.51], [2.69, 4.14, 27.8], [-2.7, 4.14, 27.8], [-0.0, 4.15, 28.37], [2.07, 2.08, 40.52], [2.08, 4.15, 40.87], [0.01, 4.16, 40.51], [0.0, 2.08, 38.77], [2.07, 2.08, 38.5], [-2.07, 4.15, 38.64], [-0.0, 4.15, 36.44], [0.0, 2.08, 36.63], [2.07, 2.08, 36.37], [2.07, 4.15, 34.6], [0.0, 4.15, 34.31], [0.0, 6.22, 34.52], [2.07, 2.08, 32.32], [2.06, 4.15, 32.52], [0.0, 4.15, 32.16], [0.0, 2.07, 30.42], [2.07, 2.07, 30.2], [-2.11, 4.15, 30.38], [-2.07, 2.08, 40.52], [-2.06, 4.15, 40.87], [0.01, 0.02, 40.51], [0.0, 6.22, 38.77], [-2.07, 2.08, 38.5], [2.07, 4.15, 38.64], [-0.0, 0.02, 36.44], [0.0, 6.22, 36.63], [-2.07, 2.08, 36.37], [-2.07, 4.15, 34.6], [0.0, 0.01, 34.33], [-0.0, 2.08, 34.52], [-2.07, 2.08, 32.32], [-2.06, 4.15, 32.52], [0.0, 0.01, 32.2], [0.0, 6.23, 30.42], [-2.07, 2.07, 30.21], [2.11, 4.15, 30.38]], "relaxed_positions_A": [[-0.0, 0.01, 7.13], [0.0, 5.82, 7.33], [-0.0, 2.47, 7.33], [-2.07, 6.21, 8.76], [2.07, 6.21, 8.76], [2.09, 4.14, 10.13], [-2.09, 4.14, 10.13], [0.0, 0.0, 11.73], [0.0, 4.14, 11.73], [0.0, 6.21, 13.33], [0.0, 2.07, 13.33], [2.07, 2.07, 14.68], [2.07, 6.21, 14.68], [2.07, 4.14, 16.03], [-2.07, 4.14, 16.03], [0.0, 0.0, 17.63], [0.0, 4.14, 17.63], [0.0, 6.21, 19.23], [0.0, 2.07, 19.23], [2.07, 2.07, 20.58], [2.07, 6.21, 20.58], [2.07, 4.14, 21.93], [-2.07, 4.14, 21.93], [0.0, 0.0, 23.53], [0.0, 4.14, 23.53], [0.0, 6.18, 25.13], [0.0, 2.1, 25.13], [2.07, 2.07, 26.51], [-2.07, 2.07, 26.51], [2.61, 4.14, 27.83], [-2.61, 4.14, 27.83], [-0.0, 4.14, 28.43], [2.07, 2.07, 40.65], [2.08, 4.14, 41.0], [0.01, 4.15, 40.64], [0.0, 2.07, 38.9], [2.07, 2.07, 38.62], [-2.07, 4.14, 38.76], [-0.0, 4.15, 36.57], [0.0, 2.08, 36.76], [2.07, 2.07, 36.5], [2.07, 4.14, 34.76], [0.0, 4.14, 34.42], [0.0, 6.21, 34.62], [2.07, 2.07, 32.44], [2.07, 4.14, 32.65], [0.0, 4.14, 32.26], [0.0, 2.08, 30.58], [2.07, 2.07, 30.34], [-2.1, 4.14, 30.48], [-2.07, 2.07, 40.65], [-2.06, 4.14, 41.0], [0.01, 0.01, 40.64], [0.0, 6.21, 38.9], [-2.07, 2.07, 38.62], [2.07, 4.14, 38.76], [-0.0, 0.01, 36.57], [0.0, 6.22, 36.76], [-2.07, 2.07, 36.5], [-2.07, 4.14, 34.76], [0.0, 0.0, 34.44], [0.0, 2.08, 34.62], [-2.07, 2.07, 32.44], [-2.07, 4.14, 32.65], [0.0, 0.0, 32.3], [0.0, 6.2, 30.58], [-2.07, 2.07, 30.34], [2.1, 4.14, 30.48]], "largest_force_eV_per_A": 0.076}, "notes_on_the_results": {"known_limit": "Against measurements of liquid metals on crystals with a gap, this method's works of separation did worse than predicting no change. They are those of ideal, clean faces, and can be many times the measured ones, above all on diamond, SiC and nitrides. ", "warnings": ["AlInAs₂'s bare levels, and so the dipole, are those of its partly filled plane, and may be far from a real surface's. So may the line-up, where the crystals hardly bond.", "Alone, the slab of AlInAs₂ has rearranged, moving an atom of In by 1.2 Å, much as in the joined cell. Its bare levels are that slab's, and the work is measured against it."]}, "run_times": ["structure search with the learned potential PET-MAD and D3 (68 atoms): 132 s on 16 vCPUs (AMD EPYC).", "r²SCAN+rVV10 potentials and edges of a bulk crystal in our DFT code (4 atoms): 4 s on 16 vCPUs (AMD EPYC).", "HSE06 band edges of a bulk crystal in our DFT code (4 atoms): 7 s on 16 vCPUs (AMD EPYC).", "r²SCAN+rVV10 relaxation of a slab in our DFT code, 3 runs (32 to 68 atoms): 36 to 405 s each on 16 vCPUs (AMD EPYC, Intel Xeon).", "r²SCAN+rVV10 single point of a slab in our DFT code, 3 runs (32 to 68 atoms): 62 to 218 s each on 16 vCPUs (Intel Xeon)."]}